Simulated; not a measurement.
{"property": "ideal tensile strength", "host": "TiN", "host_structure": "rock-salt", "load": "tension along [1 0 0]", "guest": "Al on 1 of 8 Ti sites", "cell": "Ti7AlN8", "series": ["The ideal strength of rock-salt TiN in tension along [1 0 0], with a guest on 1 of 8 Ti sites", "The ideal strength of rock-salt TiN in tension along [1 0 0], by its share of Al on Ti sites"], "definition": "The crystal is stretched along [1 0 0], which is z, with its atoms and the other five stresses relaxed. The x axis is along [0 1 0]. The guests form an ordered, neutral superlattice, whether or not so much would dissolve. Its planes of guests can set the peak, so a random solution's strength may be quite different. The ideal strength is the first peak of the true stress against the engineering strain, along a path that keeps the cell's periodicity and the symmetry that the load leaves. It is an upper bound for a crystal with no defects, and real ones usually fail far below it.", "method": "r²SCAN, PBEsol and RPBE each relaxed the crystal and followed its own path, in VASP 6.6.1 (a patched build), in a cell of 16 atoms with 729 k-points and Methfessel–Paxton smearing of 0.2 eV. All values are from plane waves to 600 eV and the PAW datasets Ti_sv_GW, Al and N_GW_new. Stresses were corrected for the basis's Pulay stress. An optimiser of ours relaxed whatever the load's symmetry leaves free, until what was left should change the stress by about 1% or 0.02 GPa, though a point, even the peak, can be some 6% high where the crystal is about to give way. The highest point was then nudged, within that symmetry, and relaxed again more tightly. A fall of under 2% or 0.12 GPa isn't counted as a peak. The peak is the highest calculated point, so its strain can be off by half a step, and its stress can be about 2% low. The runs had no spin, and at the highest stress a start from parallel moments found no lower state. With no load, the cell was also relaxed from a shake, which found nothing over 0.015 eV lower. The pure host that it's compared with was followed in the same supercell, with only the symmetry of the guest's site, so that it too can give way by a soft phonon that those allow. The pure host's path, on its own usual k-mesh, was tested near its highest stress, and further back if it was unstable there. The test took the phonons by finite displacements (Phonopy), at the 16 wavevectors of a supercell of 32 atoms with 216 k-points, and long waves in every direction from the elastic constants under that stress. It misses instabilities at other wavevectors, and any that has healed by that strain. Wavevectors are in the conventional cell's reciprocal vectors. There is no spin–orbit coupling, zero-point motion or temperature.", "known_errors": "Values of this sort haven't been checked against measurements. In a sample of cases, a finer k-mesh with less smearing moved most peaks by under 1%, but several metals' by up to 7%. Where a curve pauses, the mesh can also decide whether that pause counts as the first peak, and so change the value severalfold. Single points in a second code, our DFT code, on the same structures gave most peak stresses within 2%, and all over 1 GPa within 6%. A metal's first slope is less certain than its peak. In tests of a metal with a guest, the finer mesh moved changes from the pure host of under 20% by up to 2 percentage points, so a smaller change means little.", "peak_stress_GPa": {"r2SCAN": 33.3, "PBEsol": 34.5, "RPBE": 27.6}, "strain_at_the_peak_percent": {"r2SCAN": 15.0, "PBEsol": 15.0, "RPBE": 15.0}, "how_the_path_ends": {"r2SCAN, PBEsol and RPBE": "The stress passes through a smooth peak."}, "earlier_instability": "Whether a distortion that the path forbids sets in earlier wasn't tested. In r²SCAN, in the pure host, the path becomes unstable at about 7.6% strain and 28.1 GPa, which is 83% of its highest stress of 34.1 in its own cell, by a soft phonon at q = (0.5, 0, -0.5). So the guest's cell may not reach its peak either.", "pure_host_peak_stress_on_the_same_k_points_GPa": {"r2SCAN": 34.0, "PBEsol": 35.5, "RPBE": 28.3}, "agreement_on_the_change": "The methods agree on the sign. They span 0.5 percentage points, or 19% of their mean size.", "unstrained_crystal": {"space_group": "Fm-3m (225)", "conventional_cell_to_which_the_indices_refer_as_a_mean_over_the_supercell": {"r2SCAN": {"a_ang": 4.212}, "PBEsol": {"a_ang": 4.188}, "RPBE": {"a_ang": 4.255}}, "volume_that_the_guest_adds_good_to_about_1_r2SCAN_ang3": -2.1, "structure_r2SCAN": {"cell_ang": [[4.212, 4.212, 0.0], [-4.212, 0.0, 4.212], [0.0, -4.212, 4.212]], "atoms_ang": ["N 2.106 2.106 2.106", "Ti 2.106 0.000 2.106", "N 0.000 -2.173 4.212", "Ti 0.000 2.106 2.106", "N -2.173 0.000 4.212", "Ti -2.106 -2.106 4.212", "N 0.000 0.000 6.384", "Ti 2.106 2.106 0.000", "N 0.000 0.000 2.040", "Ti 0.000 -2.106 2.106", "N 2.173 0.000 4.212", "Ti -2.106 0.000 2.106", "N 0.000 2.173 4.212", "Ti 0.000 0.000 4.212", "N -2.106 -2.106 6.318", "Al 0.000 0.000 0.000"]}}, "path_r2SCAN": {"columns": ["strain_percent", "stress_GPa", "energy_meV_per_atom", "volume_change_percent", "strain_along_x_percent", "strain_along_y_percent", "the_Al–N_bond_that_stretches_most_ang"], "rows": ["0.0 | -0.01 | 0.0 | 0.0 | 0.0 | 0.0 | 2.04", "1.0 | 5.16 | 1.6 | 0.6 | -0.2 | -0.2 | 2.063", "2.5 | 11.7 | 9.0 | 1.6 | -0.4 | -0.4 | 2.1", "5.0 | 20.2 | 32.5 | 3.2 | -0.9 | -0.9 | 2.164", "7.5 | 26.4 | 66.1 | 4.9 | -1.2 | -1.2 | 2.229", "10.0 | 30.5 | 106.7 | 6.7 | -1.5 | -1.5 | 2.298", "12.5 | 32.7 | 151.6 | 8.4 | -1.8 | -1.8 | 2.369", "15.0 | 33.3 | 197.9 | 10.1 | -2.2 | -2.2 | 2.437", "17.5 | 32.7 | 244.0 | 11.8 | -2.5 | -2.5 | 2.513", "20.0 | 31.5 | 288.6 | 13.6 | -2.7 | -2.7 | 2.58"]}, "path_PBEsol_strain_percent_and_stress_GPa": "0.0 0.01; 1.0 5.44; 2.5 12.3; 5.0 21.3; 7.5 27.7; 10.0 32.1; 12.5 34.1; 15.0 34.5; 17.5 33.9; 20.0 32.7", "path_RPBE_strain_percent_and_stress_GPa": "0.0 0.0; 1.0 4.46; 2.5 10.1; 5.0 17.4; 7.5 22.6; 10.0 26.0; 12.5 27.5; 15.0 27.6; 17.5 26.8", "at_the_highest_stress_r2SCAN": {"space_group": "I4/mmm (139)", "stresses_xx_yy_zz_yz_xz_xy_GPa_tension_positive": [0.01, 0.01, 33.3, 0.0, 0.0, 0.0], "bonds_in_the_cell_with_their_lengths_unstrained_and_here_ang": ["2 Al–N: 2.04 to 2.44", "12 Ti–N: 2.11 to 2.42", "2 Ti–N: 2.17 to 2.41", "4 Ti–N: 2.17 to 2.14", "24 Ti–N: 2.11 to 2.06", "4 Al–N: 2.04 to 1.98"], "structure": {"cell_ang": [[4.121, 4.121, 0.0], [-4.121, 0.0, 4.844], [0.0, -4.121, 4.844]], "atoms_ang": ["N 2.061 2.061 2.422", "Ti 2.061 0.000 2.422", "N 0.000 -2.138 4.844", "Ti 0.000 2.061 2.422", "N -2.138 0.000 4.844", "Ti -2.061 -2.061 4.844", "N 0.000 0.000 7.251", "Ti 2.061 2.061 0.000", "N 0.000 0.000 2.437", "Ti 0.000 -2.061 2.422", "N 2.138 0.000 4.844", "Ti -2.061 0.000 2.422", "N 0.000 2.138 4.844", "Ti 0.000 0.000 4.844", "N -2.061 -2.061 7.266", "Al 0.000 0.000 0.000"]}}, "run_times": ["r²SCAN relaxation of the crystal, in VASP, 2 runs (2 atoms): 29 to 165 s each on 16 vCPUs (AMD EPYC).", "r²SCAN relaxations of the crystal with its guest, in VASP (16 atoms): 2,100 s on 32 vCPUs (AMD EPYC).", "r²SCAN relaxations along the path, in VASP, 7 runs (16 atoms): 751 to 2,646 s each on 32 vCPUs (AMD EPYC, Intel Xeon).", "r²SCAN relaxations along the path, in VASP (2 atoms): 440 s on 16 vCPUs (AMD EPYC).", "r²SCAN phonons and stiffness of the unstrained crystal, in VASP (32 atoms): 1,745 s on 32 vCPUs (AMD EPYC).", "r²SCAN phonons and stiffness of the strained crystal, in VASP, 3 runs (32 atoms): 2,077 to 3,383 s each on 32 vCPUs (AMD EPYC, Intel Xeon).", "r²SCAN relaxation of the crystal, in VASP (16 atoms): 122 s on 32 vCPUs (AMD EPYC).", "r²SCAN single point at the peak, and a trial of moments, in VASP (16 atoms): 959 s on 32 vCPUs (AMD EPYC).", "PBEsol relaxation of the crystal, in VASP, 2 runs (16 atoms): 178 to 198 s each on 32 vCPUs (AMD EPYC).", "PBEsol relaxations along the path, in VASP, 4 runs (16 atoms): 878 to 1,415 s each on 32 vCPUs (AMD EPYC, Intel Xeon).", "RPBE relaxation of the crystal, in VASP, 2 runs (16 atoms): 113 to 306 s each on 32 vCPUs (AMD EPYC).", "RPBE relaxations along the path, in VASP, 5 runs (16 atoms): 410 to 1,544 s each on 32 vCPUs (AMD EPYC, Intel Xeon)."]}